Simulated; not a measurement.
{"film": "amorphous Ga₂O₃", "defect": "an added N₂ molecule", "series": "N₂ molecules in amorphous Ga₂O₃, from site to site", "method": "Plane-wave PAW DFT in our DFT code, at the one k-point (¼, ¼, ¼) and at the film's own fixed lattice. r²SCAN found the structures, with the middle of a smooth cutoff at 330 eV in the searches and then at 540 eV. HSE06, DD-PBE0 and HISS are single points at those structures, at 510 eV. DD-PBE0 has 1/ε∞ = 0.307 of exact exchange, by the film's calculated ε∞, and HISS is a double range-separated hybrid. An even number of electrons was relaxed without spin, and then tested for a lower magnetic state in r²SCAN, but not in the hybrids. \"HSE06, relaxed\" is no single point, but has each structure converged again in HSE06. At each charge DFT relaxed starting structures about the site. Where a first round of those gave a form of the wanted sort, with an even number of electrons, a learned potential proposed more. The lowest form of that sort was taken, which needn't be the lowest in the cell. Where hops were searched, it then settled, step by step, into any lower minimum that it reaches with its charge kept, either over less than 0.2 eV or, if that minimum is no hop away, by a way no higher than its lowest hop. The film wasn't annealed about it. Only whole, neutral N₂ was searched. The first starts lay within about 3.5 Å of the chosen O, and were followed wherever they relaxed to. No dispersion correction was added, which would lower a molecule's energy in the film. Its turning and rattling are treated as harmonic vibrations, which is crude in a wide void. A formation energy counts from the free molecule at rest. The edges are from a 2×2×2 mesh through Γ. Electrons that spread over more than a quarter of the atoms are the band's, and give no value. Atoms' charges and spins, lengths and harmonic wavenumbers are r²SCAN's, the last with all but the defect's own atoms held. A free energy adds the ideal gases, those atoms' modes and an O₂'s spin states, less the chosen O's three modes for each O of the film that those atoms include or replace, and no other change in the film's vibrations or edges. To see whether the glass itself had relaxed, each of r²SCAN's forms was undone and relaxed, which can miss a gain. A form one hop away wasn't, and may include one. It's the end of a hop that was recorded, and others may end lower. In, Ga and Zn count as bonded to O, F or N within 2.65, 2.35 and 2.5 Å, and to Cl within 0.35 more. Two anions are bonded within 2.1 Å, or 2.3 with Cl. A metal's count of O leaves out an added O₂. Its bond to O is broken or made if it passes that length by 0.15 Å on both sides. Coordinates are in Å from the middle of the defect's anions, or from the O that has most of a lone hole, as are a form's distances to the chosen site and to other forms. The film's change leaves out any atom that is added or taken out, with its bonds.", "film's_making": "The film is modelled by 8 cubic, periodic and stoichiometric cells of 180 atoms, with no surface and no hydrogen of their own. A learned potential cooled each from a melt, at 10 K/ps from 1,900 to 700 K, at no pressure. r²SCAN relaxed the cells to zero pressure, though a cube keeps a shear stress of about 1 GPa, and aged them: it put a vacancy (neutral, and +2) or a proton at each O, or a hydride beside each metal atom, relaxed, undid that and relaxed again, and kept any form that was over 0.04 eV lower with no O–O or metal–metal bond. A wider search can still find lower ones. A sputtered or ALD film isn't made so, and its structure may differ.", "known_errors": "At 30 sites of ten such defects in three compositions, r²SCAN's search was repeated with up to twice the starts and other random shakes. Of their 55 forms, 51 kept their energy within 0.05 eV. The other four differed by 0.3 to 0.5 eV (20 to 35% of r²SCAN's mean gap), two each way, so a search can miss a lower form. In cells four times as large, relaxed again in r²SCAN at the lower cutoff and with no new search, 55 formation energies moved by 0.13 eV, and 39 levels by 0.12 (root mean squares; both about 9% of that gap). Those of charged added O, of two holes and of two trapped electrons moved by up to 0.5. At the same structures, 16 r²SCAN levels differed in VASP by 0.04 eV, and 47 formation energies by 0.08 (root mean squares; 3 and 6% of that gap).", "lab_check": "No energy or level of this defect in an amorphous film was compared with a measurement, so those and their trends with composition are unchecked.", "cell": {"atoms": "Ga72 O108", "side_Å": 12.95, "film's_density_g/cm³": 5.26}, "site": "cell 1, site 133, an O that was chosen beside its cell's widest void", "cell's_gap_eV": {"r²SCAN": 2.5, "HSE06": 3.66, "DD-PBE0": 4.97, "HISS": 4.72, "HSE06, relaxed": 3.69}, "charges": [{"charge": "0", "starting_structures": "27", "it_is": "an N₂ molecule", "bonds": ["N–N at 1.093 Å"], "its_anions": [{"atom": "N", "its_metals_(and_how_many_O_each_has)": "none", "Bader_charge_e": -0.02}, {"atom": "N", "its_metals_(and_how_many_O_each_has)": "none", "Bader_charge_e": -0.01}], "from_the_chosen_site_Å": 3.08, "film's_change": {"furthest_move": "O by 0.06 Å"}, "atoms_within_3.5_Å_xyz": "N -0.36 0.04 0.41; N 0.36 -0.04 -0.41; O -0.30 -2.96 -0.38; O -2.00 -1.12 -2.11; O -0.49 2.78 1.35; O 1.83 2.50 -0.73; O 0.21 -2.13 2.48", "its_own_atoms'_wavenumbers_cm⁻¹": [2420, 173, 144, 80, 64, 37], "formation_energy_eV": {"r²SCAN": -0.01, "HSE06": 0.21, "DD-PBE0": 0.19, "HISS": 0.15, "HSE06, relaxed": 0.2}, "to_add_for_a_free_energy_eV": {"against": "1 bar of N₂", "100 °C": 0.48}}], "note_on_the_runs": "A run of rough relaxations has up to four, with the time of all and the steps of the longest.", "run_times": ["rough r²SCAN relaxations of a search, in our DFT code, 8 runs (180 to 182 atoms): 75 to 1,112 s each on 4 vCPUs (AMD EPYC, Intel Xeon).", "relaxations with a learned potential, and not DFT (182 atoms): 8 s on one shared H100.", "r²SCAN relaxation and single point, in our DFT code (182 atoms): 315 s on 8 vCPUs (Intel Xeon).", "single points in HSE06, DD-PBE0, HISS, with the search for lower states, in our DFT code (182 atoms): 47 s on one H100.", "HSE06 relaxation and single point, in our DFT code (182 atoms): 44 s on one H100.", "r²SCAN force constants by finite differences, in our DFT code, 2 runs (180 to 182 atoms): 317 to 1,148 s each on 8 vCPUs (Intel Xeon).", "the molecule N₂ in each method, with its modes, in our DFT code (2 atoms): 323 s on 8 vCPUs (Intel Xeon).", "rough r²SCAN relaxations of a search, in our DFT code (180 atoms): 8 s on one H200.", "r²SCAN relaxation and single point, in our DFT code (180 atoms): 22 s on one H200.", "single points in HSE06, DD-PBE0, HISS, with the search for lower states, in our DFT code (180 atoms): 41 s on one H200.", "HSE06 relaxation and single point, in our DFT code (180 atoms): 21 s on one H200.", "single points in r²SCAN, HSE06, DD-PBE0, HISS, with the search for lower states, in our DFT code (180 atoms): 126 s on one H200.", "single points in HSE06, with the search for lower states, in our DFT code (180 atoms): 99 s on one H200."]}